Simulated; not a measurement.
{"series": "OH replaced by Cl, on GaN(0001), with OH on three in four of the top Ga atoms and H₂O on the rest", "what_changes": "the coverage", "about": "These values are gathered from the members' own records, and the series may have further members that aren't given here. A pair of members is compared in the methods that have both. The methods disagree on it if two put it in opposite orders, each by more than any stated margin, and it's otherwise too close to tell if one is within that margin. Signs are counted likewise. A percentage is null where the mean size is within the margin. Agreement between methods doesn't show that they're right.", "quantities": [{"quantity": "the mean energy of OH(surface) + HCl(g) → Cl(surface) + H₂O(g), in eV", "methods_and_checks": ["r²SCAN+rVV10, on the lowest structures that a search on learned potentials and DFT's relaxations found. A mean or a change counts from the starting surface. RPBE, rev-vdW-DF2 and HSE06 are single points on the r²SCAN+rVV10 structures and lattice, and of those only rev-vdW-DF2 has dispersion. The cell keeps the untreated lattice, so a modified layer can be strained. Energies have no zero-point, thermal or spin–orbit terms, and none is a barrier. These values haven't been checked against measurements. "], "members": [{"member": "1.0 per nm², or 1/12 for each (1×1) cell of the unreconstructed face", "note": "The added atoms lie on the surface, and break none of its back bonds. Its own record lists a doubt.", "r²SCAN+rVV10": -0.66, "RPBE": -0.48, "rev-vdW-DF2": -0.61, "HSE06": -0.62}, {"member": "2.9 per nm², or 1/4 for each (1×1) cell of the unreconstructed face", "note": "The added atoms lie on the surface, and break none of its back bonds. Its own record lists a doubt.", "r²SCAN+rVV10": -0.57, "RPBE": -0.4, "rev-vdW-DF2": -0.53, "HSE06": -0.53}, {"member": "5.7 per nm², or 1/2 for each (1×1) cell of the unreconstructed face", "note": "Back bonds broken in the cell, besides those of the atoms that were exchanged: 6. Added atoms that lie beneath a neighbour: 0. Atoms other than H, N, O, S and halogens that lie over 1.2 Å from the starting places that they best match: 2 Ga (up to 5.6 Å; 2 lifted by over 1.5 Å, and at most 2.6). New bonds to the starting surface's terminal groups aren't counted, though those can take part. The starting surface had 3 H₂O more. Its own record lists a doubt.", "r²SCAN+rVV10": -0.51, "RPBE": -0.54, "rev-vdW-DF2": -0.47, "HSE06": -0.57}, {"member": "8.6 per nm², or 3/4 for each (1×1) cell of the unreconstructed face", "note": "Back bonds broken in the cell, besides those of the atoms that were exchanged: 6. Added atoms that lie beneath a neighbour: 0. Atoms other than H, N, O, S and halogens that lie over 1.2 Å from the starting places that they best match: 2 Ga (up to 5.5 Å; 2 lifted by over 1.5 Å, and at most 2.8). New bonds to the starting surface's terminal groups aren't counted, though those can take part. The starting surface had 3 H₂O more. Its own record lists a doubt.", "r²SCAN+rVV10": -0.3, "RPBE": -0.3, "rev-vdW-DF2": -0.28, "HSE06": -0.32}], "agreement": {"margin": 0.03, "all methods": {"on_each_member's_sign": {"agree": 4, "disagree": 0}, "on_each_pair's_order": {"agree": 4, "disagree": 2}}, "RPBE against r²SCAN+rVV10": {"on_each_member's_sign": {"agree": 4, "disagree": 0}, "on_each_pair's_order": {"agree": 4, "disagree": 2}, "mean_difference": 0.08, "mean_absolute_difference_as_percent_of_the_mean_size": 18.6, "mean_absolute_difference_in_changes_between_members_as_percent_of_their_mean_size": 70.2}, "rev-vdW-DF2 against r²SCAN+rVV10": {"on_each_member's_sign": {"agree": 4, "disagree": 0}, "on_each_pair's_order": {"agree": 6, "disagree": 0}, "mean_difference": 0.0375, "mean_absolute_difference_as_percent_of_the_mean_size": 7.4, "mean_absolute_difference_in_changes_between_members_as_percent_of_their_mean_size": 7.9}, "HSE06 against r²SCAN+rVV10": {"on_each_member's_sign": {"agree": 4, "disagree": 0}, "on_each_pair's_order": {"agree": 5, "disagree": 1}, "mean_difference": 0.0, "mean_absolute_difference_as_percent_of_the_mean_size": 7.8, "mean_absolute_difference_in_changes_between_members_as_percent_of_their_mean_size": 31.6}}}, {"quantity": "the rise of the vacuum level over the slab's inside, in eV", "methods_and_checks": [{"for": ["1.0 per nm², or 1/12 for each (1×1) cell of the unreconstructed face", "2.9 per nm², or 1/4 for each (1×1) cell of the unreconstructed face"], "about": "r²SCAN+rVV10, on the lowest structures that a search on learned potentials and DFT's relaxations found. A mean or a change counts from the starting surface. RPBE, rev-vdW-DF2 and HSE06 are single points on the r²SCAN+rVV10 structures and lattice, and of those only rev-vdW-DF2 has dispersion. The cell keeps the untreated lattice, so a modified layer can be strained. Energies have no zero-point, thermal or spin–orbit terms, and none is a barrier. These values haven't been checked against measurements. "}, {"for": ["5.7 per nm², or 1/2 for each (1×1) cell of the unreconstructed face", "8.6 per nm², or 3/4 for each (1×1) cell of the unreconstructed face"], "about": "r²SCAN+rVV10, on the lowest structures that a search on learned potentials and DFT's relaxations found. A mean or a change counts from the starting surface. RPBE, rev-vdW-DF2 and HSE06 are single points on the r²SCAN+rVV10 structures and lattice, and of those only rev-vdW-DF2 has dispersion. The cell keeps the untreated lattice, so a modified layer can be strained. Energies have no zero-point, thermal or spin–orbit terms, and none is a barrier. These values haven't been checked against measurements. A rebuilt layer's shift of levels depends on the structure that its search ended in, which all the methods share. In 76 such layers a second search moved it by a mean 22% (0.24 eV) in r²SCAN+rVV10, and by up to 2 eV, with a change of sign. It moved 78 plain overlayers' shifts by a mean 4%, and seven of those by 0.05 to 0.5 eV."}], "members": [{"member": "1.0 per nm², or 1/12 for each (1×1) cell of the unreconstructed face", "note": "Its own record lists a doubt.", "r²SCAN+rVV10": 0.12, "RPBE": 0.12, "rev-vdW-DF2": 0.12, "HSE06": 0.12}, {"member": "2.9 per nm², or 1/4 for each (1×1) cell of the unreconstructed face", "note": "Its own record lists a doubt.", "r²SCAN+rVV10": 0.42, "RPBE": 0.41, "rev-vdW-DF2": 0.39, "HSE06": 0.41}, {"member": "5.7 per nm², or 1/2 for each (1×1) cell of the unreconstructed face", "note": "Its own record lists a doubt.", "rev-vdW-DF2": 0.85, "HSE06": 0.89}, {"member": "8.6 per nm², or 3/4 for each (1×1) cell of the unreconstructed face", "note": "Its own record lists a doubt.", "RPBE": 1.16, "rev-vdW-DF2": 1.1, "HSE06": 1.15}]}, {"quantity": "the energy to take off GaCl₃(g), in eV", "methods_and_checks": ["r²SCAN+rVV10. Each value is one local removal from the lowest structure that a search found, with ligands from within 5 Å. What stays behind was only relaxed, so a value is an upper bound, and can jump by several eV between members with the atom that was within reach and how well its hole heals. All the methods share those structures, so their agreement doesn't make such a jump a trend in etching. None has been checked against a measurement. RPBE, rev-vdW-DF2 and HSE06 are single points on the r²SCAN+rVV10 structures and lattice, and of those only rev-vdW-DF2 has dispersion. The cell keeps the untreated lattice, so a modified layer can be strained. Energies have no zero-point, thermal or spin–orbit terms, and none is a barrier."], "members": [{"member": "2.9 per nm², or 1/4 for each (1×1) cell of the unreconstructed face", "note": "Bonds cut: 3 Ga–N and 2 Ga–Cl. It had 1 of its 3 ligands, and took 2 from other atoms. Its own record lists a doubt.", "r²SCAN+rVV10": 7.24, "RPBE": 4.43, "rev-vdW-DF2": 6.54, "HSE06": 5.97}, {"member": "5.7 per nm², or 1/2 for each (1×1) cell of the unreconstructed face", "note": "Bonds cut: 3 Ga–O and 2 Ga–Cl. It had 1 of its 3 ligands, and took 2 from other atoms. Its own record lists a doubt.", "rev-vdW-DF2": 5.3, "HSE06": 5.32}, {"member": "8.6 per nm², or 3/4 for each (1×1) cell of the unreconstructed face", "note": "Bonds cut: 2 Ga–O and 2 Ga–Cl. It had 2 of its 3 ligands, and took 1 from other atoms. Its own record lists a doubt.", "RPBE": 1.56, "rev-vdW-DF2": 3.41, "HSE06": 2.95}]}]}